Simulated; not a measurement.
{"series": "The (100) films of OsSi (CsCl type) with both faces ending in Si", "what_changes": "the thickness", "about": "These values are gathered from the members' own records, and the series may have further members that aren't given here. A pair of members is compared in the methods that have both. The methods disagree on it if two put it in opposite orders, each by more than any stated margin, and it's otherwise too close to tell if one is within that margin. Signs are counted likewise. A percentage is null where the mean size is within the margin. Agreement between methods doesn't show that they're right.", "quantities": [{"quantity": "the ballistic conductance per area along [010], in 1/(fΩ m²)", "methods_and_checks": ["Plane-wave DFT in VASP, for perfect, free-standing cuts through the crystal, relaxed in r²SCAN in their shortest repeat, and scaled to each other method's lattice. PBEsol+SOC has spin–orbit coupling. Sizes are nominal. The ballistic conductance counts the open channels at 300 K, and isn't a resistivity. It hasn't been checked against measurements."], "members": [{"member": "0.44 nm, of OsSi2", "r²SCAN": 0.801, "PBEsol": 0.82, "RPBE": 0.82, "PBEsol+SOC": 0.76}, {"member": "0.73 nm, of Os2Si3", "note": "A start with moments didn't settle or gave no result, so a lower magnetic state may be missed. It has moments in r²SCAN, unlike the bulk in these runs. r²SCAN tends to overestimate a metal's moments, so they may be too large or spurious. The methods differ by over half on the largest moment, which is part of their spread. In r²SCAN two starts ended in different states of the spins, and this is the lowest that we found.", "r²SCAN": 0.524, "PBEsol": 0.986, "RPBE": 0.942, "PBEsol+SOC": 0.879}, {"member": "1.03 nm, of Os3Si4", "note": "It has moments in r²SCAN, unlike the bulk in these runs. r²SCAN tends to overestimate a metal's moments, so they may be too large or spurious. The methods differ by over half on the largest moment, which is part of their spread.", "r²SCAN": 0.569, "PBEsol": 0.941, "RPBE": 0.917, "PBEsol+SOC": 0.855}, {"member": "1.91 nm, of Os6Si7", "note": "It has moments in r²SCAN, unlike the bulk in these runs. r²SCAN tends to overestimate a metal's moments, so they may be too large or spurious. The methods differ by over half on the largest moment, which is part of their spread. In r²SCAN two starts ended in different states of the spins, and this is the lowest that we found. PBEsol's state has some spin, which PBEsol+SOC leaves out, so their difference needn't have the size, or even the sign, of spin–orbit coupling's own effect.", "r²SCAN": 0.542, "PBEsol": 0.673, "RPBE": 0.641, "PBEsol+SOC": 0.631}, {"member": "3.09 nm, of Os10Si11", "note": "It has moments in r²SCAN, unlike the bulk in these runs. r²SCAN tends to overestimate a metal's moments, so they may be too large or spurious. The methods differ by over half on the largest moment, which is part of their spread. In r²SCAN two starts ended in different states of the spins, and this is the lowest that we found. PBEsol's state has some spin, which PBEsol+SOC leaves out, so their difference needn't have the size, or even the sign, of spin–orbit coupling's own effect.", "r²SCAN": 0.436, "PBEsol": 0.533, "RPBE": 0.516, "PBEsol+SOC": 0.479}], "agreement": {"margin": 0.01, "all methods": {"on_each_member's_sign": {"agree": 5, "disagree": 0}, "on_each_pair's_order": {"agree": 6, "disagree": 4}}, "PBEsol against r²SCAN": {"on_each_member's_sign": {"agree": 5, "disagree": 0}, "on_each_pair's_order": {"agree": 6, "disagree": 4}, "mean_difference": 0.216, "mean_absolute_difference_as_percent_of_the_mean_size": 37.6, "mean_absolute_difference_in_changes_between_members_as_percent_of_their_mean_size": 149.8}, "RPBE against r²SCAN": {"on_each_member's_sign": {"agree": 5, "disagree": 0}, "on_each_pair's_order": {"agree": 6, "disagree": 4}, "mean_difference": 0.193, "mean_absolute_difference_as_percent_of_the_mean_size": 33.6, "mean_absolute_difference_in_changes_between_members_as_percent_of_their_mean_size": 137.5}, "PBEsol+SOC against r²SCAN": {"on_each_member's_sign": {"agree": 5, "disagree": 0}, "on_each_pair's_order": {"agree": 6, "disagree": 4}, "mean_difference": 0.146, "mean_absolute_difference_as_percent_of_the_mean_size": 28.3, "mean_absolute_difference_in_changes_between_members_as_percent_of_their_mean_size": 133.5}}}, {"quantity": "the ballistic conductance per area along [011], in 1/(fΩ m²)", "methods_and_checks": ["Plane-wave DFT in VASP, for perfect, free-standing cuts through the crystal, relaxed in r²SCAN in their shortest repeat, and scaled to each other method's lattice. PBEsol+SOC has spin–orbit coupling. Sizes are nominal. The ballistic conductance counts the open channels at 300 K, and isn't a resistivity. It hasn't been checked against measurements."], "members": [{"member": "0.44 nm, of OsSi2", "r²SCAN": 0.815, "PBEsol": 0.847, "RPBE": 0.867, "PBEsol+SOC": 0.811}, {"member": "0.73 nm, of Os2Si3", "note": "A start with moments didn't settle or gave no result, so a lower magnetic state may be missed. It has moments in r²SCAN, unlike the bulk in these runs. r²SCAN tends to overestimate a metal's moments, so they may be too large or spurious. The methods differ by over half on the largest moment, which is part of their spread. In r²SCAN two starts ended in different states of the spins, and this is the lowest that we found.", "r²SCAN": 0.502, "PBEsol": 0.987, "RPBE": 0.944, "PBEsol+SOC": 0.831}, {"member": "1.03 nm, of Os3Si4", "note": "It has moments in r²SCAN, unlike the bulk in these runs. r²SCAN tends to overestimate a metal's moments, so they may be too large or spurious. The methods differ by over half on the largest moment, which is part of their spread.", "r²SCAN": 0.556, "PBEsol": 0.882, "RPBE": 0.872, "PBEsol+SOC": 0.783}, {"member": "1.91 nm, of Os6Si7", "note": "It has moments in r²SCAN, unlike the bulk in these runs. r²SCAN tends to overestimate a metal's moments, so they may be too large or spurious. The methods differ by over half on the largest moment, which is part of their spread. In r²SCAN two starts ended in different states of the spins, and this is the lowest that we found. PBEsol's state has some spin, which PBEsol+SOC leaves out, so their difference needn't have the size, or even the sign, of spin–orbit coupling's own effect.", "r²SCAN": 0.521, "PBEsol": 0.612, "RPBE": 0.586, "PBEsol+SOC": 0.56}, {"member": "3.09 nm, of Os10Si11", "note": "It has moments in r²SCAN, unlike the bulk in these runs. r²SCAN tends to overestimate a metal's moments, so they may be too large or spurious. The methods differ by over half on the largest moment, which is part of their spread. In r²SCAN two starts ended in different states of the spins, and this is the lowest that we found. PBEsol's state has some spin, which PBEsol+SOC leaves out, so their difference needn't have the size, or even the sign, of spin–orbit coupling's own effect.", "r²SCAN": 0.428, "PBEsol": 0.497, "RPBE": 0.484, "PBEsol+SOC": 0.43}], "agreement": {"margin": 0.01, "all methods": {"on_each_member's_sign": {"agree": 5, "disagree": 0}, "on_each_pair's_order": {"agree": 6, "disagree": 4}}, "PBEsol against r²SCAN": {"on_each_member's_sign": {"agree": 5, "disagree": 0}, "on_each_pair's_order": {"agree": 6, "disagree": 4}, "mean_difference": 0.201, "mean_absolute_difference_as_percent_of_the_mean_size": 35.5, "mean_absolute_difference_in_changes_between_members_as_percent_of_their_mean_size": 140.5}, "RPBE against r²SCAN": {"on_each_member's_sign": {"agree": 5, "disagree": 0}, "on_each_pair's_order": {"agree": 6, "disagree": 3, "too_close_to_tell": 1}, "mean_difference": 0.186, "mean_absolute_difference_as_percent_of_the_mean_size": 33.0, "mean_absolute_difference_in_changes_between_members_as_percent_of_their_mean_size": 125.6}, "PBEsol+SOC against r²SCAN": {"on_each_member's_sign": {"agree": 5, "disagree": 0}, "on_each_pair's_order": {"agree": 7, "disagree": 3}, "mean_difference": 0.119, "mean_absolute_difference_as_percent_of_the_mean_size": 21.3, "mean_absolute_difference_in_changes_between_members_as_percent_of_their_mean_size": 107.6}}}, {"quantity": "the excess energy over the bulk and any surplus element, for the nominal surface, as a mean of both faces, in J/m²", "methods_and_checks": ["Plane-wave DFT in VASP, for perfect, free-standing cuts through the crystal, relaxed in r²SCAN in their shortest repeat, and scaled to each other method's lattice. PBEsol+SOC has spin–orbit coupling. Sizes are nominal. The ballistic conductance counts the open channels at 300 K, and isn't a resistivity. It hasn't been checked against measurements."], "members": [{"member": "0.44 nm, of OsSi2", "r²SCAN": 1.98, "PBEsol": 1.87, "RPBE": 1.59}, {"member": "0.73 nm, of Os2Si3", "note": "A start with moments didn't settle or gave no result, so a lower magnetic state may be missed. It has moments in r²SCAN, unlike the bulk in these runs. r²SCAN tends to overestimate a metal's moments, so they may be too large or spurious. The methods differ by over half on the largest moment, which is part of their spread. In r²SCAN two starts ended in different states of the spins, and this is the lowest that we found.", "r²SCAN": 2.29, "PBEsol": 2.2, "RPBE": 1.9}, {"member": "1.03 nm, of Os3Si4", "note": "It has moments in r²SCAN, unlike the bulk in these runs. r²SCAN tends to overestimate a metal's moments, so they may be too large or spurious. The methods differ by over half on the largest moment, which is part of their spread.", "r²SCAN": 2.33, "PBEsol": 2.22, "RPBE": 1.93}, {"member": "1.91 nm, of Os6Si7", "note": "It has moments in r²SCAN, unlike the bulk in these runs. r²SCAN tends to overestimate a metal's moments, so they may be too large or spurious. The methods differ by over half on the largest moment, which is part of their spread. In r²SCAN two starts ended in different states of the spins, and this is the lowest that we found. PBEsol's state has some spin, which PBEsol+SOC leaves out, so their difference needn't have the size, or even the sign, of spin–orbit coupling's own effect.", "r²SCAN": 2.3, "PBEsol": 2.19, "RPBE": 1.9}, {"member": "3.09 nm, of Os10Si11", "note": "It has moments in r²SCAN, unlike the bulk in these runs. r²SCAN tends to overestimate a metal's moments, so they may be too large or spurious. The methods differ by over half on the largest moment, which is part of their spread. In r²SCAN two starts ended in different states of the spins, and this is the lowest that we found. PBEsol's state has some spin, which PBEsol+SOC leaves out, so their difference needn't have the size, or even the sign, of spin–orbit coupling's own effect.", "r²SCAN": 2.31, "PBEsol": 2.2, "RPBE": 1.91}], "agreement": {"margin": 0.03, "all methods": {"on_each_member's_sign": {"agree": 5, "disagree": 0}, "on_each_pair's_order": {"agree": 4, "disagree": 0, "too_close_to_tell": 6}}, "PBEsol against r²SCAN": {"on_each_member's_sign": {"agree": 5, "disagree": 0}, "on_each_pair's_order": {"agree": 4, "disagree": 0, "too_close_to_tell": 6}, "mean_difference": -0.106, "mean_absolute_difference_as_percent_of_the_mean_size": 4.7, "mean_absolute_difference_in_changes_between_members_as_percent_of_their_mean_size": 5.6}, "RPBE against r²SCAN": {"on_each_member's_sign": {"agree": 5, "disagree": 0}, "on_each_pair's_order": {"agree": 4, "disagree": 0, "too_close_to_tell": 6}, "mean_difference": -0.396, "mean_absolute_difference_as_percent_of_the_mean_size": 17.7, "mean_absolute_difference_in_changes_between_members_as_percent_of_their_mean_size": 4.2}}}]}